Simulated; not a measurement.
{"property": "how strain changes a point defect's energies", "host": "diamond", "formula": "C", "defect": "Be on a site of C paired with S on a site of C", "symbol": "Be_C–S_C", "method": "Plane-wave PAW DFT, in a supercell of 256 sites with one k-point away from Γ, Gaussian smearing of 0.01 eV and no symmetry, at 0 K and without vibrations, dispersion or spin–orbit coupling. Each charge starts from its own lowest site, structure and spin, which a search of many sites, rebonded shapes and random moves had found in r²SCAN and HSE06, without strain and with an older build. HSE06 relaxed the atoms to 0.005 eV/Å without strain, and to 0.01 at each strain of the series. DD-r²SCAN and r²SCAN each moved the atoms again, without strain. Each method has its own lattice and elastic constants, and its cutoff's middle is 390 eV in HSE06, 450 eV in DD-r²SCAN and 450 eV in r²SCAN. DD-r²SCAN is a dielectric-dependent global hybrid on r²SCAN, whose 17.3% of exact exchange is the inverse of r²SCAN's optical permittivity. G₀W₀ gives only the slope of the host's gap, on r²SCAN's orbitals and lattice and among 6×6×6 k-points. Each relaxed cell was searched for lower electronic states, with an open shell's net spin held. A strained one starts from the unstrained structure and magnetic order, so another form may come lower under strain. Dipoles come from the stress less the perfect supercell's, averaged over the defect's own symmetry. Charged formation energies have Kumagai and Oba's correction, with r²SCAN's static permittivity and its slope in the strain. Their dipoles take the band edge's own slope, in place of the program's estimated offset.", "known_error": "Against measurements, and as a share of their mean size, HSE06 missed the volumes of 12 dopants in Si, Ge, GaAs and diamond by 20% on average, the pressure shifts of 16 levels in Si, Ge, GaAs and InP by 19%, and the traceless dipoles of 6 defects in Si and diamond by 26%, with every clear sign right. Most of those levels' shifts are largely the band's own. No other host was checked, and so no oxide or nitride.", "definitions": "Strain and stress are positive in tension. The conventional cell's a lies along x and its b in the plane of x and y, and tensors are listed as xx, yy, zz, yz, xz and xy. The elastic dipole is minus the formation energy's slope in the strain, with the atoms' chemical potentials fixed. The relaxation volume is that energy's slope in the pressure, where 1 Å³ is 6.24 meV/GPa. It's the crystal's change of volume at a fixed number of sites. An atom's listed neighbours are only its nearest, and may leave out bonds that are over about a tenth longer. A charged defect's values depend on where its electrons go, and have the Fermi level tied to the valence band's top unless they name the conduction band. Where a strain splits either edge, dipoles and slopes take its mean, while the series takes the highest valence state and the lowest conduction one. Under biaxial strain the crystal is a film on the named plane with a free face, and under uniaxial stress a bar along the named direction with free sides, both by linear elasticity. Slopes are for the printed orientation under each equivalent plane or direction. The series takes at each sign the one that lowers the energy most, as if the defect could turn. Each charge is oriented and turned by itself, so the difference of two charges' printed slopes needn't be a level's.", "notes": [], "host_crystal": {"space_group": "Fd-3m", "a_b_c_Å": {"HSE06": [3.545, 3.545, 3.545], "DD-r²SCAN": [3.546, 3.546, 3.546], "r²SCAN": [3.56, 3.56, 3.56]}, "volume_per_atom_Å3": {"HSE06": 5.57, "DD-r²SCAN": 5.57, "r²SCAN": 5.64}, "bulk_modulus_GPa": {"HSE06": 471, "DD-r²SCAN": 471, "r²SCAN": 451}, "elastic_constants_in_HSE06_GPa": {"C11": 1138, "C12": 137, "C44": 609}, "band_gap_eV": {"HSE06": 5.33, "DD-r²SCAN": 5.62, "r²SCAN": 4.36}, "gap_under_pressure_meV_per_GPa": {"HSE06": 5.3, "DD-r²SCAN": 5.4, "r²SCAN": 5.1, "G₀W₀": 6.2}, "dipole_to_add_per_unit_charge_for_the_conduction_band_in_HSE06_eV": [2.5, 2.5, 2.5, 0.0, 0.0, 0.0]}, "states": [{"charge": 0, "net_spin_μB": 0, "structure_in_HSE06": {"point_group_within_0.04_Å": "3m", "in_words": "One Be has 3 C at 1.61 Å and 1 S at 1.75 Å, and lies 0.28 Å from a site of C, which in the perfect crystal has 4 neighbours at a mean 1.53 Å. One S has 3 C at 1.70 Å and 1 Be at 1.75 Å, and lies on a site of C, which in the perfect crystal has 4 neighbours at a mean 1.53 Å.", "nearest_atoms_Å": ["Be -0.51 0.51 -0.51", "S 0.51 -0.51 0.51", "C 0.63 1.31 -1.31", "C -1.31 -0.63 -1.31", "C -1.31 1.31 0.63", "C 1.51 -1.52 -0.42", "C -0.42 -1.51 1.51", "C 1.51 0.42 1.52"]}, "Bader_charges_and_volumes_in_HSE06": "Be +1.58 e and 1.3 Å³; S +0.30 e and 9.7 Å³", "elastic_dipole_eV": {"HSE06": [29.6, 29.6, 29.6, 2.9, -2.9, 2.9], "DD-r²SCAN": [30.0, 30.0, 30.0, 2.9, -2.9, 2.9], "r²SCAN": [29.3, 29.3, 29.3, 2.9, -2.9, 2.9]}, "relaxation_volume_Å3": {"HSE06": 10.1, "DD-r²SCAN": 10.2, "r²SCAN": 10.4}, "slopes_of_the_formation_energy": {"meV_per_%_of_biaxial_strain": {"(0 0 1), (0 1 0), (1 0 0)": {"HSE06": -521, "DD-r²SCAN": -533, "r²SCAN": -522}}, "meV_per_%_of_strain_under_uniaxial_stress": {"[1 1 0], [1 0 -1], [0 1 1]": {"HSE06": -287, "DD-r²SCAN": -293, "r²SCAN": -287}, "[1 -1 0], [1 0 1], [0 1 -1]": {"HSE06": -229, "DD-r²SCAN": -235, "r²SCAN": -228}}}}, {"charge": -1, "net_spin_μB": 1, "structure_in_HSE06": {"point_group_within_0.04_Å": "m", "in_words": "One S has 3 C at 1.70 to 1.75 Å and 1 Be at 1.76 Å, and lies on a site of C, which in the perfect crystal has 4 neighbours at a mean 1.53 Å. One Be has 3 C at 1.60 to 1.61 Å and 1 S at 1.76 Å, and lies 0.25 Å from a site of C, which in the perfect crystal has 4 neighbours at a mean 1.53 Å. The largest moments, in μB, are 0.31 on S, 0.10 on C and 0.10 on C.", "nearest_atoms_Å": ["S -0.49 0.49 -0.55", "Be 0.49 -0.49 0.55", "C 1.31 -1.31 -0.55", "C -0.63 -1.31 1.37", "C 1.31 0.63 1.37", "C 0.46 1.59 -1.43", "C -1.59 -0.46 -1.43", "C -1.51 1.51 0.44"]}, "Bader_charges_and_volumes_in_HSE06": "S +0.26 e and 9.8 Å³; Be +1.59 e and 1.3 Å³", "elastic_dipole_eV": {"HSE06": [37.8, 37.8, 21.7, 0.6, -0.6, 11.4], "DD-r²SCAN": [37.7, 37.7, 22.8, 0.7, -0.7, 9.8], "r²SCAN": [33.9, 33.9, 29.2, 3.7, -3.7, 0.8]}, "relaxation_volume_Å3": {"HSE06": 11.0, "DD-r²SCAN": 11.1, "r²SCAN": 11.5}, "relaxation_volume_with_the_Fermi_level_at_the_conduction_band_Å3": {"HSE06": 10.2, "DD-r²SCAN": 10.3, "r²SCAN": 10.7}, "slopes_of_the_formation_energy": {"meV_per_%_of_biaxial_strain": {"(0 0 1)": {"HSE06": -704, "DD-r²SCAN": -704, "r²SCAN": -616}, "(0 1 0), (1 0 0)": {"HSE06": -504, "DD-r²SCAN": -522, "r²SCAN": -559}}, "meV_per_%_of_strain_under_uniaxial_stress": {"[1 1 0]": {"HSE06": -464, "DD-r²SCAN": -448, "r²SCAN": -312}, "[1 -1 0]": {"HSE06": -233, "DD-r²SCAN": -249, "r²SCAN": -296}, "[1 0 -1], [0 1 1]": {"HSE06": -255, "DD-r²SCAN": -265, "r²SCAN": -313}, "[1 0 1], [0 1 -1]": {"HSE06": -244, "DD-r²SCAN": -251, "r²SCAN": -238}}}}], "levels": [{"transition": "(0/-1)", "notes": ["In r²SCAN it lies outside the gap."], "above_the_valence_band_eV": {"HSE06": 5.07, "DD-r²SCAN": 5.15, "r²SCAN": 4.36}, "growth_of_its_distance_from_the_valence_band_meV_per_GPa": {"HSE06": 6, "DD-r²SCAN": 6, "r²SCAN": 7}, "growth_of_its_distance_from_the_conduction_band_meV_per_GPa": {"HSE06": -1, "DD-r²SCAN": 0, "r²SCAN": -2}}], "agreement_of_the_methods": "Each of the defect's volumes and slopes has 3 methods. Of the 13 that aren't close to zero, they agree on every sign, and their range is a median 5% of the largest size. They agree on the order of the charges' volumes.", "series_in_HSE06": {"hydrostatic_pressure": {"volume_change_%": [-1.5, 0.0, 1.5], "pressure_GPa": [7.27, 0.0, -6.85], "band_gap_eV": [5.365, 5.327, 5.29], "charge_0": {"change_in_formation_energy_meV": [448, 0, -441], "mean_distance_from_Be_to_its_3_nearest_C_Å": [1.598, 1.606, 1.615], "mean_distance_from_S_to_its_3_nearest_C_Å": [1.692, 1.699, 1.707]}, "charge_-1": {"change_in_formation_energy_meV": [490, 0, -484], "mean_distance_from_S_to_its_3_nearest_C_Å": [1.71, 1.718, 1.726], "mean_distance_from_Be_to_its_3_nearest_C_Å": [1.598, 1.607, 1.616]}, "(0/-1)_above_the_valence_band_eV": [5.107, 5.065, 5.022]}, "biaxial_strain_on_(0 0 1)_unless_another_is_named": {"strain_%": [-2.0, -1.0, 0.0, 1.0, 2.0], "stress_GPa": [-26.75, -12.89, 0.0, 11.97, 23.08], "volume_change_per_unit_strain": 1.76, "band_gap_eV": [5.068, 5.2, 5.327, 4.951, 4.59], "rise_of_the_valence_top_beyond_its_mean_slope_meV": [146, 69, 0, 130, 254], "what_spin–orbit_coupling_would_add_to_that_rise_meV": [0, 0, 0, -5, -5], "charge_0": {"change_in_formation_energy_meV": [1048, 523, 0, -519, -1036], "mean_distance_from_Be_to_its_3_nearest_C_Å": [1.587, 1.596, 1.606, 1.616, 1.627], "mean_distance_from_S_to_its_3_nearest_C_Å": [1.681, 1.69, 1.699, 1.708, 1.717]}, "charge_-1": {"plane": ["(0 1 0)", "(0 1 0)", null, "(0 0 1)", "(0 0 1)"], "change_in_formation_energy_meV": [860, 434, 0, -842, -1681], "mean_distance_from_S_to_its_3_nearest_C_Å": [1.698, 1.708, 1.718, 1.726, 1.735], "mean_distance_from_Be_to_its_3_nearest_C_Å": [1.587, 1.597, 1.607, 1.619, 1.63]}, "(0/-1)_above_the_valence_band_eV": [4.877, 4.976, 5.065, 4.742, 4.419]}, "uniaxial_stress_along_[1 1 0]_unless_another_is_named": {"strain_%": [-1.0, 0.0, 1.0], "stress_GPa": [-12.67, 0.0, 11.93], "volume_change_per_unit_strain": 0.87, "band_gap_eV": [5.246, 5.327, 5.129], "rise_of_the_valence_top_beyond_its_mean_slope_meV": [52, 0, 63], "what_spin–orbit_coupling_would_add_to_that_rise_meV": [-4, 0, -4], "charge_0": {"direction": ["[1 -1 0]", null, "[1 1 0]"], "change_in_formation_energy_meV": [229, 0, -287], "mean_distance_from_Be_to_its_3_nearest_C_Å": [1.603, 1.606, 1.613], "mean_distance_from_S_to_its_3_nearest_C_Å": [1.696, 1.699, 1.705]}, "charge_-1": {"direction": ["[1 -1 0]", null, "[1 1 0]"], "change_in_formation_energy_meV": [172, 0, -551], "mean_distance_from_S_to_its_3_nearest_C_Å": [1.714, 1.718, 1.723], "mean_distance_from_Be_to_its_3_nearest_C_Å": [1.605, 1.607, 1.616]}, "(0/-1)_above_the_valence_band_eV": [5.009, 5.065, 4.801]}}, "run_times": ["HSE06 relaxation and search for lower states of the perfect supercell, in the DFT code (256 atoms): 571 s on 8 vCPUs (AMD EPYC).", "HSE06 relaxation and search for lower states, in the DFT code, 2 runs (256 atoms): 27 to 28 s each on one H100.", "HSE06 relaxations and searches for lower states under strain of the perfect supercell, in the DFT code, 3 runs (256 atoms): 35 to 52 s each on one H200.", "HSE06 relaxations and searches for lower states under strain of the perfect supercell, in the DFT code, 2 runs (256 atoms): 37 to 60 s each on one H100.", "HSE06 relaxations and searches for lower states under strain, in the DFT code, 2 runs (256 atoms): 136 to 158 s each on one H100.", "DD-r²SCAN relaxation and search for lower states of the perfect supercell, in the DFT code (256 atoms): 37 s on one H200.", "DD-r²SCAN relaxation and search for lower states, in the DFT code, 2 runs (256 atoms): 32 to 40 s each on one H100.", "r²SCAN relaxation and search for lower states of the perfect supercell, in the DFT code (256 atoms): 114 s on 8 vCPUs (AMD EPYC).", "r²SCAN relaxation and search for lower states, in the DFT code, 2 runs (256 atoms): 143 to 438 s each on 8 vCPUs (AMD EPYC 9755)."]}